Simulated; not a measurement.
{"series": "Wet etching by HF₂⁻ with NH₄⁺, with 3 further water molecules: Si(OSiH₃)₂R–OSiH₃", "what_changes": "the group R on the centre", "about": "These values are gathered from the members' own records, and the series may have further members that aren't given here. A pair of members is compared in the methods that have both. The methods disagree on it if two put it in opposite orders, each by more than any stated margin, and it's otherwise too close to tell if one is within that margin. Signs are counted likewise. A percentage is null where the mean size is within the margin. Agreement between methods doesn't show that they're right.", "quantities": [{"quantity": "the free-energy barrier at 25 °C, in kJ/mol, as the largest rise from the separate reactants, their complex or an intermediate", "methods_and_checks": ["Each cluster is a free molecule, whose name gives the bond that breaks after a dash, or as atoms 1 and 2 of its SMILES, and one step's rate isn't a film's etch rate. The functionals' values are def2-TZVPD single points by PySCF 2.15.1, in SMD water unless another continuum is named, on B3LYP-D4's structures, which a learned potential proposed, and with B3LYP-D4's vibrations. Any CCSD(T) is Psi4 1.11's DLPNO, with MP2's correction to the basis limit and ωB97M-V's solvation. The separate reactants are the cluster alone, and the etchant with its waters, each at 1 mol/L but for water, which is pure. Every method's barrier is along the path whose top is the lowest found by ωB97M-V, though it may start from a minimum beside that path, and every method's highest free energy is on that same path, which needn't be the lowest by the other methods. These calculations missed their check against measurements. ωB97M-V's barriers are 13 kJ/mol (17%) off on average for molecules in water, and order 49 of 53 clearly different pairs rightly, but its differences are about as far off as the measured ones are large. Against films' etch rates it's 27 kJ/mol (30%) off for Si, Ge and their compounds, and 44 (54%) too low for metals' oxides. It orders only 24 of 35 clear pairs of films rightly, and wrongly makes nitride faster than silica in dilute HF, and Ge slower than Si in H₂O₂.", "The etchant's parts start together, and the cost of bringing them together from a dilute bath is left out."], "members": [{"member": "Si(OSiH₃)₂F–OSiH₃", "note": "Associative. Its zero leaves out the coming together of HF₂⁻ and NH₄⁺ from a dilute bath, whose free energy is +11 kJ/mol by ωB97M-V at 1 mol/L, from three waters round each.", "ωB97M-V": 53.7, "PBE0-D3(BJ)": 60.4, "r²SCAN-D4": 51.9, "LC-ωPBE-D3(BJ)": 58.7, "ωB97M-V in C-PCM": 60.7}, {"member": "Si(OSiH₃)₂(CH₃)–OSiH₃", "note": "Associative. Its zero leaves out the coming together of HF₂⁻ and NH₄⁺ from a dilute bath, whose free energy is +11 kJ/mol by ωB97M-V at 1 mol/L, from three waters round each.", "ωB97M-V": 62.9, "PBE0-D3(BJ)": 71.5, "r²SCAN-D4": 63.9, "LC-ωPBE-D3(BJ)": 68.3, "ωB97M-V in C-PCM": 66.8}], "agreement": {"margin": 4.0, "all methods": {"on_each_member's_sign": {"agree": 2, "disagree": 0}, "on_each_pair's_order": {"agree": 1, "disagree": 0}}, "PBE0-D3(BJ) against ωB97M-V": {"on_each_member's_sign": {"agree": 2, "disagree": 0}, "on_each_pair's_order": {"agree": 1, "disagree": 0}, "mean_difference": 7.65, "mean_absolute_difference_as_percent_of_the_mean_size": 13.1, "mean_absolute_difference_in_changes_between_members_as_percent_of_their_mean_size": 20.7}, "r²SCAN-D4 against ωB97M-V": {"on_each_member's_sign": {"agree": 2, "disagree": 0}, "on_each_pair's_order": {"agree": 1, "disagree": 0}, "mean_difference": -0.4, "mean_absolute_difference_as_percent_of_the_mean_size": 2.4, "mean_absolute_difference_in_changes_between_members_as_percent_of_their_mean_size": 30.4}, "LC-ωPBE-D3(BJ) against ωB97M-V": {"on_each_member's_sign": {"agree": 2, "disagree": 0}, "on_each_pair's_order": {"agree": 1, "disagree": 0}, "mean_difference": 5.2, "mean_absolute_difference_as_percent_of_the_mean_size": 8.9, "mean_absolute_difference_in_changes_between_members_as_percent_of_their_mean_size": 4.3}, "ωB97M-V in C-PCM against ωB97M-V": {"on_each_member's_sign": {"agree": 2, "disagree": 0}, "on_each_pair's_order": {"agree": 1, "disagree": 0}, "mean_difference": 5.45, "mean_absolute_difference_as_percent_of_the_mean_size": 9.3, "mean_absolute_difference_in_changes_between_members_as_percent_of_their_mean_size": 33.7}}}, {"quantity": "the path's highest free energy above the separate reactants at 25 °C, in kJ/mol", "methods_and_checks": ["Each cluster is a free molecule, whose name gives the bond that breaks after a dash, or as atoms 1 and 2 of its SMILES, and one step's rate isn't a film's etch rate. The functionals' values are def2-TZVPD single points by PySCF 2.15.1, in SMD water unless another continuum is named, on B3LYP-D4's structures, which a learned potential proposed, and with B3LYP-D4's vibrations. Any CCSD(T) is Psi4 1.11's DLPNO, with MP2's correction to the basis limit and ωB97M-V's solvation. The separate reactants are the cluster alone, and the etchant with its waters, each at 1 mol/L but for water, which is pure. Every method's barrier is along the path whose top is the lowest found by ωB97M-V, though it may start from a minimum beside that path, and every method's highest free energy is on that same path, which needn't be the lowest by the other methods. These calculations missed their check against measurements. ωB97M-V's barriers are 13 kJ/mol (17%) off on average for molecules in water, and order 49 of 53 clearly different pairs rightly, but its differences are about as far off as the measured ones are large. Against films' etch rates it's 27 kJ/mol (30%) off for Si, Ge and their compounds, and 44 (54%) too low for metals' oxides. It orders only 24 of 35 clear pairs of films rightly, and wrongly makes nitride faster than silica in dilute HF, and Ge slower than Si in H₂O₂.", "The etchant's parts start together, and the cost of bringing them together from a dilute bath is left out."], "members": [{"member": "Si(OSiH₃)₂F–OSiH₃", "ωB97M-V": 53.7, "PBE0-D3(BJ)": 60.4, "r²SCAN-D4": 51.9, "LC-ωPBE-D3(BJ)": 58.7, "ωB97M-V in C-PCM": 60.7}, {"member": "Si(OSiH₃)₂(CH₃)–OSiH₃", "ωB97M-V": 62.9, "PBE0-D3(BJ)": 71.5, "r²SCAN-D4": 63.9, "LC-ωPBE-D3(BJ)": 68.3, "ωB97M-V in C-PCM": 66.8}], "agreement": {"margin": 4.0, "all methods": {"on_each_member's_sign": {"agree": 2, "disagree": 0}, "on_each_pair's_order": {"agree": 1, "disagree": 0}}, "PBE0-D3(BJ) against ωB97M-V": {"on_each_member's_sign": {"agree": 2, "disagree": 0}, "on_each_pair's_order": {"agree": 1, "disagree": 0}, "mean_difference": 7.65, "mean_absolute_difference_as_percent_of_the_mean_size": 13.1, "mean_absolute_difference_in_changes_between_members_as_percent_of_their_mean_size": 20.7}, "r²SCAN-D4 against ωB97M-V": {"on_each_member's_sign": {"agree": 2, "disagree": 0}, "on_each_pair's_order": {"agree": 1, "disagree": 0}, "mean_difference": -0.4, "mean_absolute_difference_as_percent_of_the_mean_size": 2.4, "mean_absolute_difference_in_changes_between_members_as_percent_of_their_mean_size": 30.4}, "LC-ωPBE-D3(BJ) against ωB97M-V": {"on_each_member's_sign": {"agree": 2, "disagree": 0}, "on_each_pair's_order": {"agree": 1, "disagree": 0}, "mean_difference": 5.2, "mean_absolute_difference_as_percent_of_the_mean_size": 8.9, "mean_absolute_difference_in_changes_between_members_as_percent_of_their_mean_size": 4.3}, "ωB97M-V in C-PCM against ωB97M-V": {"on_each_member's_sign": {"agree": 2, "disagree": 0}, "on_each_pair's_order": {"agree": 1, "disagree": 0}, "mean_difference": 5.45, "mean_absolute_difference_as_percent_of_the_mean_size": 9.3, "mean_absolute_difference_in_changes_between_members_as_percent_of_their_mean_size": 33.7}}}]}